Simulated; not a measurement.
{"material": "Pm-3m FeNi₃(110) on F-43m BeSe(110)", "family": "metals on semiconductors and insulators", "design": {"substrate": "BeSe", "film": "FeNi3", "fit": 1}, "method": "One abrupt interface between two stoichiometric slabs in vacuum, at 0 K, with the film strained to the substrate. Indices are on the axes of each space group's standard setting. Each crystal was relaxed beforehand in r²SCAN+rVV10 in VASP. The learned potential PET-MAD ranked its faces and endings, and with D3 chose the arrangement, and but for magnetic metals and some other magnets set the film's thinning and inner displacements and each slab's far face, which DFT holds as they are. r²SCAN+rVV10 in our DFT code (PAW, 480 eV, dipole correction) relaxed up to 6 Å on each side of the interface, and the same atoms of each slab alone, for up to three pairs of endings. The values are those of the pair with the highest work of separation less the cost of its two cuts, which is the potential's less what the bare slabs gain in DFT. Band edges are those of the unstrained bulk crystals in HSE06, plus any spin–orbit shift from r²SCAN in VASP, lined up by the atoms' potentials in each slab's middle, and followed to the interface along any field there.", "check_against_measurements": {"summary": "The barriers were compared with published measurements on 249 pairs, whatever face was measured and with a pair's two barriers related by its measured gap, and were 0.45 eV off for electrons and 0.53 for holes (root mean square), with the largest misses on wide gaps. Their differences between two substrates under one metal beat predicting none, though for electrons only narrowly without the gaps of over 5 eV, but those between two metals on one substrate didn't: they were 0.44 eV off against 0.38, though 70% of those measured at 0.2 eV or more had the right sign. The works were compared with those of 62 pairs, mostly from liquid drops on ceramics or glass and then raised by 28% (the median by which the solid metals' calculated surface energies exceed their liquids' measured surface tensions), and were 0.76 J/m² too high on average, most of all on nitrides, SiC and diamond, and their differences were worse than predicting none (1.04 against 0.54 J/m²). The dipole is unchecked. Where two metals' barriers were calculated to differ by 0.65 eV or more, the measured difference was typically a third of that, so a ranking of metals is the calculation's, and may not hold in real contacts. The 25 electron barriers that were calculated at 0.6 eV or less, with 1.5 eV or more for holes, were 0.5 eV too low on average. About a fifth of the library was added after this comparison: most of its magnets, ordered alloys and semimetals, every crystal of over 24 atoms, and those with Pr, Nd or a noble gas. Eleven electron barriers with those metals, seven of them Cr's, were then 0.77 eV off, or 0.43 without Cr on BN, which was 2.2 eV too low. Three more were stopped unfinished.", "properties": {"electron barrier": {"bar": "missed, with an error in a change of substrate of 0.63 eV, against a bar of 0.40 and 1.31 for predicting no change", "least_change_taken_as_resolved": "0.65 eV"}, "hole barrier": {"bar": "missed, with an error in a change of substrate of 0.80 eV, against a bar of 0.40 and 1.71 for predicting no change", "least_change_taken_as_resolved": "0.8 eV"}}, "failed": {"a barrier's change between two metals on one substrate": "an error of 0.44 eV, against a bar of 0.40 and 0.38 for predicting no change", "work of separation": "an error in a change of 1.04 J/m², against a bar of 0.45 and 0.54 for predicting no change"}}, "known_limit": "Against measurements of liquid metals on crystals with a gap, this method's works of separation did worse than predicting no change. They are those of ideal, clean faces, and can be many times the measured ones, above all on diamond, SiC and nitrides. Our DFT code often warns that a k-mesh, which is shifted off Γ, lacks the crystal's symmetry. For 107 bulk crystals with that warning, the HSE06 gaps were within 0.1 eV of VASP's. Its effect on the slabs is untested.", "warnings": ["Nothing tests how far the two crystals would react in time, or whether this interface could be grown. Other faces, endings or oxygen contents can give very different values."], "substrate": {"formula": "BeSe", "space_group": "F-43m", "lattice_lengths_A": [5.156, 5.156, 5.156], "face": "(110)", "cells_in_the_ending": 1, "outer_planes_before_relaxing": "BeSe, BeSe at 1.8 Å", "on_the_relaxed_bare_face": "each element's outermost atom lies at a depth of 0.0 Å for Se and 0.5 Å for Be", "hse06_gap_eV": 3.34, "r2scan_rvv10_gap_without_spin_orbit_coupling_eV": 3.06, "spin_orbit_coupling_included": true, "bare_ionisation_energy_eV": 6.39, "bare_electron_affinity_eV": 3.05}, "film": {"formula": "FeNi3", "space_group": "Pm-3m", "lattice_lengths_A": [3.505, 3.505, 3.505], "face": "(110)", "cells_in_the_ending": 1, "outer_planes_before_relaxing": "Ni₂, FeNi at 1.2 Å, Ni₂ at 2.5 Å", "on_the_relaxed_bare_face": "each element's outermost atom lies at a depth of 0.0 Å for Ni and 1.1 Å for Fe", "note": "The lattice lengths are the unstrained crystal's, and the bare levels the strained film's.", "bare_work_function_eV": 4.3}, "fit": "1 cell of FeNi₃(110) on 1 of BeSe(110), with [001] along [1-10], in 18.8 Å² and 40 atoms; the film is strained by +4.0% and +4.0% in the plane and −4.4% along its normal", "values": {"electron_barrier_eV": 1.81, "hole_barrier_eV": 1.53, "work_of_separation_J_per_m2": 1.72, "shortest_distance_across_A": 2.28, "interface_dipole_eV": -0.56}, "standard_errors": {"work_of_separation_J_per_m2": 0.1, "electron_barrier_eV": 0.01, "hole_barrier_eV": 0.01, "interface_dipole_eV": 0.08}, "definitions": {"electron_barrier_eV": "The substrate's conduction edge less the Fermi level.", "hole_barrier_eV": "The Fermi level less the substrate's valence edge.", "work_of_separation_J_per_m2": "The energy to part the interface into two relaxed slabs, with the film still strained.", "shortest_distance_across_A": "The shortest distance between an atom of the substrate and one of the film.", "interface_dipole_eV": "How far joining raises the film's levels against the substrate's, from where a common vacuum level puts them.", "standard_errors": "Rough allowances for tied endings, a field in a slab, charge in r²SCAN's bands or a semimetal's gap on the k-mesh. They aren't statistical, and leave out the method's own error."}, "search": ["the learned potential PET-MAD, with D3's dispersion, relaxed 32 placings of 2 pairs of endings, and has a work of separation of 1.91 J/m² for this one", "BeSe ends, before relaxing and in one cell of its face, in BeSe, BeSe at 1.8 Å", "FeNi₃ ends, before relaxing and in one cell of its face, in Ni₂, FeNi at 1.2 Å, Ni₂ at 2.5 Å", "the potential has no spin, and was given Cr in place of Fe", "in the search, ferromagnetic FeNi₃ kept its bulk's structure throughout"], "other_endings": ["in the same DFT with FeNi₃ ending in FeNi, Ni₂ at 1.2 Å, FeNi at 2.5 Å, which ranks 0.15 J/m² behind: electron barrier 1.80 eV, hole barrier 1.54 eV, dipole −0.72 eV and work of separation 1.51 J/m², with a bare work function of 4.12 eV for FeNi₃ and Ni–Se nearest across (its joined cell's furthest atom, of Be, moved 0.31 Å)", "another pair of endings ties with the first, in this ranking or in the potential's alone, so its values could have come first"], "bonding": "shortest distance across 2.28 Å (Ni–Se, the film's atom first); contacts within 1.17 times their covalent radii and 0.7 Å of both atoms' shortest: Ni–Se 10.6 per nm² at 2.28–2.31 Å, Ni–Be 10.6 per nm² at 2.39 Å", "structure": {"cell_A": [[3.645, 0.0, 0.0], [0.0, 5.156, 0.0], [0.0, 0.0, 43.2]], "symbols": "Be Se Be Se Be Se Be Se Be Se Be Se Be Se Be Se Be Se Be Se Fe Ni Ni Ni Fe Ni Ni Ni Fe Ni Ni Ni Fe Ni Ni Ni Fe Ni Ni Ni", "substrate_atoms": 20, "positions_from_the_learned_potential_A": [[1.82, 2.21, 7.71], [0.0, 1.21, 7.17], [0.0, 0.01, 9.04], [1.82, 3.87, 9.11], [1.82, 2.57, 10.94], [0.0, 1.28, 10.91], [0.0, 0.0, 12.74], [1.82, 3.87, 12.74], [1.82, 2.58, 14.56], [0.0, 1.29, 14.56], [0.0, 0.0, 16.38], [1.82, 3.87, 16.38], [1.82, 2.58, 18.2], [0.0, 1.29, 18.2], [0.0, 0.01, 20.03], [1.82, 3.89, 19.99], [1.83, 2.53, 21.71], [0.0, 1.29, 21.89], [3.64, 0.09, 23.84], [1.82, 3.87, 23.49], [3.64, 1.26, 36.03], [3.64, 3.84, 36.03], [1.82, 5.13, 34.85], [1.82, 2.55, 34.85], [3.64, 3.84, 33.66], [3.64, 1.26, 33.66], [1.82, 2.55, 32.48], [1.82, 5.13, 32.48], [3.64, 1.26, 31.3], [3.64, 3.84, 31.3], [1.82, 5.13, 30.11], [1.82, 2.55, 30.11], [3.64, 3.84, 28.93], [3.64, 1.26, 28.93], [1.82, 2.55, 27.74], [1.82, 5.13, 27.74], [3.64, 1.26, 26.56], [3.64, 3.84, 26.56], [1.82, 5.13, 25.38], [1.82, 2.55, 25.38]], "relaxed_positions_A": [[1.82, 2.21, 7.71], [0.0, 1.21, 7.17], [0.0, 0.01, 9.04], [1.82, 3.87, 9.11], [1.82, 2.57, 10.94], [0.0, 1.28, 10.91], [0.0, 0.0, 12.74], [1.82, 3.87, 12.74], [1.82, 2.58, 14.56], [0.0, 1.29, 14.56], [0.0, 0.0, 16.38], [1.82, 3.87, 16.38], [1.82, 2.58, 18.2], [0.0, 1.29, 18.2], [0.0, 0.01, 20.04], [1.82, 3.88, 19.99], [1.82, 2.53, 21.72], [0.0, 1.29, 21.88], [3.64, 0.09, 23.86], [1.82, 3.87, 23.5], [3.64, 1.26, 36.11], [3.64, 3.84, 36.11], [1.82, 5.13, 34.93], [1.82, 2.55, 34.93], [3.64, 3.84, 33.74], [3.64, 1.26, 33.74], [1.82, 2.55, 32.56], [1.82, 5.13, 32.56], [3.64, 1.26, 31.37], [3.64, 3.84, 31.37], [1.82, 5.13, 30.15], [1.82, 2.55, 30.15], [3.64, 3.83, 28.93], [3.64, 1.26, 28.94], [1.82, 2.53, 27.74], [1.82, 5.14, 27.74], [3.64, 1.26, 26.45], [3.64, 3.83, 26.56], [1.82, 5.15, 25.4], [1.82, 2.54, 25.38]], "largest_force_eV_per_A": 0.032}, "run_times": ["structure search with the learned potential PET-MAD and D3 (40 atoms): 183 s on 16 vCPUs (AMD EPYC).", "r²SCAN+rVV10 potentials and edges of a bulk crystal in our DFT code (2 atoms): 5 s on 16 vCPUs (Intel Xeon).", "HSE06 band edges of a bulk crystal in our DFT code (2 atoms): 9 s on 16 vCPUs (AMD EPYC).", "r²SCAN+rVV10 relaxation of a slab in our DFT code, 5 runs (20 to 40 atoms): 41 to 428 s each on 16 vCPUs (AMD EPYC, Intel Xeon).", "r²SCAN+rVV10 single point of a slab in our DFT code, 5 runs (20 to 40 atoms): 22 to 212 s each on 16 vCPUs (AMD EPYC)."]}